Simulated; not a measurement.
{"formula": "RaS2O7", "space_group": "P-1", "property": "orbital make-up of the electronic states", "method": {"name": "r²SCAN, with Löwdin's projections of the states", "program": "our DFT code", "known_error": "In our tests on 61 crystals, our DFT code and VASP agreed within 0.05 eV on a centre and 1 point on a share nine times in ten, but another choice of orbitals often changes a share by 10 to 60% of itself, and typically moves a centre by 0.1 eV, or by 0.3 for an early metal's d and 0.7 for a metal's p."}, "notes": ["Our DFT code projects the states on free atoms' orbitals, made orthogonal by Löwdin's method, and our own script averages over energy, so counts and shares are approximate.", "A shell's centre is the mean energy of the middle 80% of its filled states, over all its element's atoms, and its marks are the means around their 10% and 90% points. Its count includes its share of the bonds, so a formally empty shell has one too.", "Energies are from the valence-band top, and states are counted down to −12 eV. A shell may have gaps between its marks, so its centre is a mean and needn't be a level. Weight in a distant band can pull a mark far out, and the centre too.", "The shares of the highest filled and the lowest empty state are means over any states that are degenerate with them. Those within 0.3 eV can differ, since a flatter band nearby can outweigh that state.", "The empty d shell of Ra is projected on for the shares, and not for the counts.", "The d shell of Ra is wide enough to take in part of the neighbours' states, so its weight in the filled states can be too high.", "The values leave out spin–orbit coupling.", "The remaining notes are on the crystal's structure and ground state.", "Nearly all the compounds of Ra from which the hull is built are copies of like elements' compounds, so a missing competing phase is likelier than usual.", "The gap in r²SCAN is typically 20 to 30% too narrow, by our tests."], "caution": "Some of these results are doubtful; see the notes after them.", "values": {"filled_shells": {"S 3p": {"electrons_per_atom": 1.3, "centre_eV": -6.17, "lower_mark_eV": -10.4, "upper_mark_eV": -3.5}, "O 2p": {"electrons_per_atom": 4.9, "centre_eV": -2.8, "lower_mark_eV": -6.9, "upper_mark_eV": -0.5}}, "shares_within_0.3_eV_of_the_valence_band_top_percent": {"O 2p": 98, "Ra 6d": 1, "the rest": 1}, "shares_within_0.3_eV_of_the_conduction_band_bottom_percent": {"O 2p": 12, "Ra 6d": 5, "S 3p": 5, "the rest": 79}, "shares_of_the_highest_filled_state_percent": {"O 2p": 98, "the rest": 2}, "shares_of_the_lowest_empty_state_percent": {"O 2p": 9, "Ra 6d": 4, "S 3p": 4, "the rest": 83}}, "structure": {"cell": {"a": 5.525, "b": 6.952, "c": 9.794, "alpha": 66.94, "beta": 75.45, "gamma": 67.56}, "sites": [["Ra", "1a", 0, 0, 0], ["Ra", "1g", 0, 0.5, 0.5], ["S", "2i", 0.3353, 0.3091, 0.1615], ["S", "2i", 0.3959, 0.8628, 0.3485], ["O", "2i", 0.1459, 0.5038, 0.1916], ["O", "2i", 0.2111, 0.8328, 0.2816], ["O", "2i", 0.3376, 0.1784, 0.7293], ["O", "2i", 0.3923, 0.7042, 0.8568], ["O", "2i", 0.29, 1.1202, 0.3336], ["O", "2i", 0.3869, 0.7466, 0.5082], ["O", "2i", 0.2723, 0.2381, 0.0586]], "relaxed_in": "r²SCAN", "starting_structure": "a guess, made by putting other elements into another crystal's structure, with its cell estimated from like compounds, by learned potentials and a fit to DFT's volumes"}, "ground_state": {"method": "r²SCAN", "program": "our DFT code", "energy_above_hull_meV_per_atom": 0, "magnetic_order": "none"}, "notes_on_the_results": {"notes": ["What a shell has below the lowest energy that is counted, as in the 2s bands of N, O and F, is left out, so its count can be short. That limit may run through a band here, so the marks and centres of S 3p may depend on it.", "The rest of the states lies in shells that aren't named, such as most elements' outer s, or in no orbital, as between the atoms. At the conduction-band bottom it is so large that the named shells are a poor description. Most metals' empty p shells aren't projected on, so their neighbours' counts and shares take in part of that weight.", "The remaining notes are on the crystal's structure and ground state.", "The crystal's relaxation moved far from the starting structure."]}, "run_times": {"this_property": ["Our DFT code, r²SCAN single point with density of states, 2 runs (20 atoms, 60 k-points, 693-point k-mesh for the density of states): 45 s to 2.1 min each on 16 vCPUs.", "Of these, the runs added for the analysis of the shells (methods run: r²SCAN) used 12 vCPU-minutes.", "Of these, the runs added for the analysis of the band edges (methods run: r²SCAN) used 33 vCPU-minutes.", "A calculation may also rest on runs that weren't added for it."]}}